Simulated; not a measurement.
{"material": "P6₃/mmc PdTe(10-10) on P6₃/mmc InGaO₃(11-20)", "family": "metals on semiconductors and insulators", "design": {"substrate": "InGaO3", "film": "PdTe", "fit": 1}, "method": "One abrupt interface between two stoichiometric slabs in vacuum, at 0 K, with the film strained to the substrate. Indices are on the axes of each space group's standard setting. Each crystal was relaxed beforehand in r²SCAN+rVV10 in VASP. The learned potential PET-MAD ranked its faces and endings, and with D3 chose the arrangement, and but for magnetic metals and some other magnets set the film's thinning and inner displacements and each slab's far face, which DFT holds as they are. r²SCAN+rVV10 in our DFT code (PAW, 480 eV, dipole correction) relaxed up to 6 Å on each side of the interface, and the same atoms of each slab alone, for up to three pairs of endings. The values are those of the pair with the highest work of separation less the cost of its two cuts, which is the potential's less what the bare slabs gain in DFT. Band edges are those of the unstrained bulk crystals in HSE06, plus any spin–orbit shift from r²SCAN in VASP, lined up by the atoms' potentials in each slab's middle, and followed to the interface along any field there.", "check_against_measurements": {"summary": "The barriers were compared with published measurements on 249 pairs, whatever face was measured and with a pair's two barriers related by its measured gap, and were 0.45 eV off for electrons and 0.53 for holes (root mean square), with the largest misses on wide gaps. Their differences between two substrates under one metal beat predicting none, though for electrons only narrowly without the gaps of over 5 eV, but those between two metals on one substrate didn't: they were 0.44 eV off against 0.38, though 70% of those measured at 0.2 eV or more had the right sign. The works were compared with those of 62 pairs, mostly from liquid drops on ceramics or glass and then raised by 28% (the median by which the solid metals' calculated surface energies exceed their liquids' measured surface tensions), and were 0.76 J/m² too high on average, most of all on nitrides, SiC and diamond, and their differences were worse than predicting none (1.04 against 0.54 J/m²). The dipole is unchecked. Where two metals' barriers were calculated to differ by 0.65 eV or more, the measured difference was typically a third of that, so a ranking of metals is the calculation's, and may not hold in real contacts. The 25 electron barriers that were calculated at 0.6 eV or less, with 1.5 eV or more for holes, were 0.5 eV too low on average. About a fifth of the library was added after this comparison: most of its magnets, ordered alloys and semimetals, every crystal of over 24 atoms, and those with Pr, Nd or a noble gas. Eleven electron barriers with those metals, seven of them Cr's, were then 0.77 eV off, or 0.43 without Cr on BN, which was 2.2 eV too low. Three more were stopped unfinished.", "properties": {"electron barrier": {"bar": "missed, with an error in a change of substrate of 0.63 eV, against a bar of 0.40 and 1.31 for predicting no change", "least_change_taken_as_resolved": "0.65 eV"}, "hole barrier": {"bar": "missed, with an error in a change of substrate of 0.80 eV, against a bar of 0.40 and 1.71 for predicting no change", "least_change_taken_as_resolved": "0.8 eV"}}, "failed": {"a barrier's change between two metals on one substrate": "an error of 0.44 eV, against a bar of 0.40 and 0.38 for predicting no change", "work of separation": "an error in a change of 1.04 J/m², against a bar of 0.45 and 0.54 for predicting no change"}}, "known_limit": "Against measurements of liquid metals on crystals with a gap, this method's works of separation did worse than predicting no change. They are those of ideal, clean faces, and can be many times the measured ones, above all on diamond, SiC and nitrides.", "warnings": ["Nothing tests how far the two crystals would react in time, or whether this interface could be grown. Other faces, endings or oxygen contents can give very different values."], "substrate": {"formula": "InGaO3", "space_group": "P6_3/mmc", "lattice_lengths_A": [3.322, 3.322, 12.027], "face": "(11-20)", "cells_in_the_ending": 1, "outer_planes_before_relaxing": "In₂Ga₂O₆, In₂Ga₂O₆ at 1.7 Å", "on_the_relaxed_bare_face": "each element's outermost atom lies at a depth of 0.0 Å for O, 0.2 Å for In and 0.3 Å for Ga", "hse06_gap_eV": 3.3, "r2scan_rvv10_gap_without_spin_orbit_coupling_eV": 2.19, "spin_orbit_coupling_included": true, "bare_ionisation_energy_eV": 7.21, "bare_electron_affinity_eV": 3.92}, "film": {"formula": "PdTe", "space_group": "P6_3/mmc", "lattice_lengths_A": [4.17, 4.17, 5.708], "face": "(10-10)", "cells_in_the_ending": 1, "outer_planes_before_relaxing": "Te, Pd₂ at 1.2 Å, Te at 2.4 Å", "on_the_relaxed_bare_face": "each element's outermost atom lies at a depth of 0.0 Å for Te and 1.3 Å for Pd", "note": "The lattice lengths are the unstrained crystal's, and the bare levels the strained film's.", "bare_work_function_eV": 4.98}, "fit": "3 cells of PdTe(10-10) on 1 of InGaO₃(11-20), with [0001] along [1-100], in 69.2 Å² and 158 atoms; the film is strained by +0.8% and −3.9% in the plane and +2.6% along its normal", "values": {"electron_barrier_eV": 1.31, "hole_barrier_eV": 1.99, "work_of_separation_J_per_m2": 0.51, "shortest_distance_across_A": 2.75, "interface_dipole_eV": -0.25}, "standard_errors": {}, "definitions": {"electron_barrier_eV": "The substrate's conduction edge less the Fermi level.", "hole_barrier_eV": "The Fermi level less the substrate's valence edge.", "work_of_separation_J_per_m2": "The energy to part the interface into two relaxed slabs, with the film still strained.", "shortest_distance_across_A": "The shortest distance between an atom of the substrate and one of the film.", "interface_dipole_eV": "How far joining raises the film's levels against the substrate's, from where a common vacuum level puts them."}, "search": ["the learned potential PET-MAD, with D3's dispersion, relaxed 32 placings, and has a work of separation of 0.48 J/m² for this one", "InGaO₃ ends, before relaxing and in one cell of its face, in In₂Ga₂O₆, In₂Ga₂O₆ at 1.7 Å", "PdTe ends, before relaxing and in one cell of its face, in Te, Pd₂ at 1.2 Å, Te at 2.4 Å"], "other_endings": [], "bonding": "shortest distance across 2.75 Å (Te–Ga, the film's atom first); contacts within 1.17 times their covalent radii and 0.7 Å of both atoms' shortest: Te–Ga 1.4 per nm² at 2.75 Å, Te–In 1.4 per nm² at 3.16 Å", "structure": {"cell_A": [[5.753, 0.0, 0.0], [0.0, 12.027, 0.0], [0.0, 0.0, 46.08]], "symbols": "In In Ga Ga O O O O O O In In Ga Ga O O O O O O In In Ga Ga O O O O O O In In Ga Ga O O O O O O In In Ga Ga O O O O O O In In Ga Ga O O O O O O In In Ga Ga O O O O O O In In Ga Ga O O O O O O In In Ga Ga O O O O O O In In Ga Ga O O O O O O In In Ga Ga O O O O O O Te Pd Pd Te Te Pd Pd Te Te Pd Pd Te Te Pd Pd Te Te Pd Pd Te Te Pd Pd Te Te Pd Pd Te Te Pd Pd Te Te Pd Pd Te Te Pd Pd Te Te Pd Pd Te Te Pd Pd Te", "substrate_atoms": 110, "positions_from_the_learned_potential_A": [[5.73, 11.67, 6.99], [0.03, 5.65, 6.99], [4.19, 2.96, 7.06], [1.57, 8.97, 7.06], [0.24, 3.33, 6.89], [5.51, 9.35, 6.89], [4.14, 1.07, 6.83], [1.91, 10.85, 6.78], [1.61, 7.08, 6.83], [3.85, 4.84, 6.78], [2.87, 0.06, 8.41], [2.88, 6.08, 8.4], [1.09, 2.98, 8.52], [4.67, 9.0, 8.52], [2.98, 2.9, 8.53], [2.77, 8.91, 8.53], [0.97, 1.01, 8.43], [4.65, 10.97, 8.69], [4.79, 7.02, 8.42], [1.11, 4.96, 8.69], [5.74, 0.05, 10.2], [0.01, 6.07, 10.2], [3.88, 3.02, 10.21], [1.87, 9.03, 10.21], [0.05, 2.94, 10.15], [5.7, 8.95, 10.15], [3.82, 1.06, 10.2], [1.88, 10.99, 10.15], [1.93, 7.07, 10.2], [3.88, 4.97, 10.15], [2.88, 0.0, 11.83], [2.88, 6.01, 11.83], [0.96, 3.01, 11.83], [4.79, 9.02, 11.83], [2.88, 3.01, 11.83], [2.88, 9.02, 11.83], [0.96, 1.05, 11.83], [4.79, 10.98, 11.83], [4.79, 7.07, 11.83], [0.96, 4.96, 11.83], [5.75, 0.0, 13.49], [5.75, 6.01, 13.49], [3.84, 3.01, 13.49], [1.92, 9.02, 13.49], [5.75, 3.01, 13.49], [5.75, 9.02, 13.49], [3.84, 1.05, 13.49], [1.92, 10.98, 13.49], [1.92, 7.07, 13.49], [3.84, 4.96, 13.49], [2.88, 0.0, 15.15], [2.88, 6.01, 15.15], [0.96, 3.01, 15.15], [4.79, 9.02, 15.15], [2.88, 3.01, 15.15], [2.88, 9.02, 15.15], [0.96, 1.05, 15.15], [4.79, 10.98, 15.15], [4.79, 7.07, 15.15], [0.96, 4.96, 15.15], [5.75, 0.0, 16.82], [5.75, 6.01, 16.82], [3.84, 3.01, 16.82], [1.92, 9.02, 16.82], [5.75, 3.01, 16.82], [5.75, 9.02, 16.82], [3.84, 1.05, 16.82], [1.92, 10.98, 16.82], [1.92, 7.07, 16.82], [3.84, 4.96, 16.82], [2.88, 0.0, 18.48], [2.88, 6.01, 18.48], [0.96, 3.01, 18.48], [4.79, 9.02, 18.48], [2.88, 3.01, 18.48], [2.88, 9.02, 18.48], [0.96, 1.05, 18.48], [4.79, 10.98, 18.48], [4.79, 7.07, 18.48], [0.96, 4.96, 18.48], [5.74, 0.05, 20.11], [0.01, 6.07, 20.12], [3.87, 3.02, 20.1], [1.88, 9.03, 20.1], [0.04, 2.95, 20.15], [5.71, 8.95, 20.16], [3.82, 1.06, 20.11], [1.88, 10.99, 20.15], [1.93, 7.07, 20.11], [3.87, 4.98, 20.17], [2.87, 0.09, 21.87], [2.88, 6.08, 21.88], [1.07, 2.98, 21.78], [4.7, 9.01, 21.8], [2.97, 2.89, 21.79], [2.81, 8.92, 21.77], [0.94, 1.02, 21.87], [4.66, 11.0, 21.64], [4.8, 7.0, 21.92], [1.1, 4.94, 21.62], [5.73, 11.7, 23.36], [0.04, 5.63, 23.35], [4.15, 2.95, 23.28], [1.64, 8.99, 23.27], [0.21, 3.31, 23.41], [5.57, 9.37, 23.41], [4.1, 1.07, 23.53], [1.94, 10.93, 23.44], [1.64, 7.07, 23.41], [3.83, 4.83, 23.57], [4.8, 3.03, 39.3], [3.38, 5.03, 38.03], [0.45, 5.03, 38.03], [1.92, 7.03, 36.94], [4.79, 5.03, 35.6], [3.35, 3.03, 34.4], [0.49, 3.02, 34.4], [1.93, 5.03, 33.15], [4.8, 3.03, 31.96], [3.38, 5.02, 30.72], [0.48, 5.02, 30.7], [1.93, 7.03, 29.53], [4.85, 5.0, 28.14], [3.32, 3.01, 26.98], [0.53, 3.01, 27.02], [1.91, 5.06, 25.8], [4.8, 7.03, 39.3], [3.38, 9.04, 38.03], [0.45, 9.04, 38.03], [1.92, 11.04, 36.94], [4.79, 9.04, 35.6], [3.35, 7.03, 34.4], [0.49, 7.03, 34.4], [1.93, 9.04, 33.15], [4.8, 7.04, 31.96], [3.37, 9.05, 30.71], [0.47, 9.04, 30.7], [1.91, 11.06, 29.51], [4.78, 9.05, 28.18], [3.36, 6.98, 27.08], [0.52, 7.03, 27.1], [2.02, 9.03, 25.96], [4.8, 11.04, 39.3], [3.38, 1.02, 38.03], [0.45, 1.02, 38.03], [1.92, 3.03, 36.94], [4.79, 1.02, 35.6], [3.35, 11.04, 34.4], [0.49, 11.04, 34.4], [1.93, 1.02, 33.15], [4.8, 11.04, 31.96], [3.38, 1.02, 30.72], [0.47, 1.04, 30.69], [1.97, 3.02, 29.48], [4.82, 1.04, 28.11], [3.33, 11.1, 27.06], [0.49, 11.05, 27.02], [1.88, 1.0, 25.74]], "relaxed_positions_A": [[5.73, 11.67, 6.99], [0.03, 5.65, 6.99], [4.19, 2.96, 7.06], [1.57, 8.97, 7.06], [0.24, 3.33, 6.89], [5.51, 9.35, 6.89], [4.14, 1.07, 6.83], [1.91, 10.85, 6.78], [1.61, 7.08, 6.83], [3.85, 4.84, 6.78], [2.87, 0.06, 8.41], [2.88, 6.08, 8.4], [1.09, 2.98, 8.52], [4.67, 9.0, 8.52], [2.98, 2.9, 8.53], [2.77, 8.91, 8.53], [0.97, 1.01, 8.43], [4.65, 10.97, 8.69], [4.79, 7.02, 8.42], [1.11, 4.96, 8.69], [5.74, 0.05, 10.2], [0.01, 6.07, 10.2], [3.88, 3.02, 10.21], [1.87, 9.03, 10.21], [0.05, 2.94, 10.15], [5.7, 8.95, 10.15], [3.82, 1.06, 10.2], [1.88, 10.99, 10.15], [1.93, 7.07, 10.2], [3.88, 4.97, 10.15], [2.88, 0.0, 11.83], [2.88, 6.01, 11.83], [0.96, 3.01, 11.83], [4.79, 9.02, 11.83], [2.88, 3.01, 11.83], [2.88, 9.02, 11.83], [0.96, 1.05, 11.83], [4.79, 10.98, 11.83], [4.79, 7.07, 11.83], [0.96, 4.96, 11.83], [5.75, 0.0, 13.49], [5.75, 6.01, 13.49], [3.84, 3.01, 13.49], [1.92, 9.02, 13.49], [5.75, 3.01, 13.49], [5.75, 9.02, 13.49], [3.84, 1.05, 13.49], [1.92, 10.98, 13.49], [1.92, 7.07, 13.49], [3.84, 4.96, 13.49], [2.88, 0.0, 15.15], [2.88, 6.01, 15.15], [0.96, 3.01, 15.15], [4.79, 9.02, 15.15], [2.88, 3.01, 15.15], [2.88, 9.02, 15.15], [0.96, 1.05, 15.15], [4.79, 10.98, 15.15], [4.79, 7.07, 15.15], [0.96, 4.96, 15.15], [5.75, 0.0, 16.82], [5.75, 6.01, 16.82], [3.84, 3.01, 16.82], [1.92, 9.02, 16.82], [5.75, 3.01, 16.82], [5.75, 9.02, 16.82], [3.84, 1.05, 16.82], [1.92, 10.98, 16.82], [1.92, 7.07, 16.82], [3.84, 4.96, 16.82], [2.88, 0.0, 18.48], [2.88, 6.01, 18.48], [0.96, 3.01, 18.48], [4.79, 9.02, 18.48], [2.88, 3.01, 18.48], [2.88, 9.02, 18.48], [0.96, 1.05, 18.48], [4.79, 10.98, 18.48], [4.79, 7.07, 18.48], [0.96, 4.96, 18.48], [5.74, 0.04, 20.11], [0.01, 6.06, 20.12], [3.88, 3.02, 20.1], [1.88, 9.03, 20.1], [0.04, 2.95, 20.14], [5.71, 8.95, 20.16], [3.82, 1.07, 20.1], [1.88, 10.98, 20.15], [1.93, 7.08, 20.1], [3.86, 4.97, 20.17], [2.87, 0.1, 21.86], [2.88, 6.09, 21.88], [1.07, 2.98, 21.78], [4.69, 9.0, 21.81], [2.97, 2.88, 21.79], [2.81, 8.91, 21.77], [0.93, 1.03, 21.86], [4.66, 10.99, 21.65], [4.8, 7.01, 21.91], [1.1, 4.94, 21.63], [5.72, 11.7, 23.35], [0.03, 5.64, 23.35], [4.16, 2.95, 23.27], [1.63, 8.99, 23.26], [0.21, 3.3, 23.41], [5.56, 9.36, 23.42], [4.09, 1.08, 23.53], [1.93, 10.92, 23.42], [1.63, 7.07, 23.41], [3.82, 4.82, 23.56], [4.81, 3.03, 39.3], [3.4, 5.03, 38.03], [0.46, 5.03, 38.03], [1.93, 7.04, 36.94], [4.81, 5.03, 35.6], [3.36, 3.03, 34.4], [0.51, 3.02, 34.4], [1.94, 5.03, 33.15], [4.82, 3.03, 31.96], [3.39, 5.02, 30.71], [0.5, 5.02, 30.69], [1.94, 7.03, 29.54], [4.84, 5.0, 28.15], [3.32, 3.01, 27.03], [0.5, 3.02, 27.03], [1.92, 5.06, 25.81], [4.81, 7.04, 39.3], [3.4, 9.04, 38.03], [0.46, 9.04, 38.03], [1.93, 11.04, 36.94], [4.81, 9.04, 35.6], [3.36, 7.03, 34.4], [0.51, 7.03, 34.4], [1.94, 9.04, 33.15], [4.82, 7.04, 31.96], [3.38, 9.05, 30.69], [0.49, 9.04, 30.7], [1.92, 11.06, 29.52], [4.8, 9.05, 28.19], [3.39, 6.98, 27.1], [0.52, 7.03, 27.12], [2.08, 9.03, 25.98], [4.81, 11.04, 39.3], [3.4, 1.02, 38.03], [0.46, 1.02, 38.03], [1.93, 3.03, 36.94], [4.81, 1.02, 35.6], [3.36, 11.04, 34.4], [0.51, 11.04, 34.4], [1.94, 1.02, 33.15], [4.82, 11.04, 31.96], [3.39, 1.02, 30.7], [0.49, 1.03, 30.69], [1.97, 3.02, 29.49], [4.83, 1.04, 28.12], [3.37, 11.11, 27.07], [0.51, 11.05, 27.06], [1.89, 1.0, 25.76]], "largest_force_eV_per_A": 0.032}, "run_times": ["structure search with the learned potential PET-MAD and D3 (158 atoms): 536 s on 16 vCPUs (AMD EPYC).", "r²SCAN+rVV10 potentials and edges of a bulk crystal in our DFT code (10 atoms): 6 s on 16 vCPUs (AMD EPYC).", "HSE06 band edges of a bulk crystal in our DFT code (10 atoms): 8 s on 16 vCPUs (AMD EPYC).", "r²SCAN+rVV10 relaxation of a slab in our DFT code, 3 runs (48 to 158 atoms): 91 to 340 s each on 16 vCPUs (AMD EPYC).", "r²SCAN+rVV10 single point of a slab in our DFT code (158 atoms): 386 s on 60 vCPUs (Intel Xeon).", "r²SCAN+rVV10 single point of a slab in our DFT code, 2 runs (48 to 110 atoms): 115 to 183 s each on 16 vCPUs (Intel Xeon)."]}